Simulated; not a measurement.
{"reaction": "MoH2(EtCp)2 + SiH3N(CH3)2 → MoH(N(CH3)2)(EtCp)2 + SiH4", "what": "Exchange of ligands in the gas: H on Mo changes places with N(CH3)2 on the Si of SiH3N(CH3)2.", "abbreviations": {"EtCp": "ethylcyclopentadienyl, C7H9"}, "about": "One reaction of two uncharged molecules in the gas. The first is a precursor for atomic layer or chemical vapour deposition, a fragment of one or the product of its earlier exchanges, and the other a co-reactant, etchant, by-product or radical that it may meet. Such reactions run where doses overlap, and are only analogues of those on a surface. The reaction was listed by rule, so the same pair may react faster in another way, and its molecules may never have been made. Each is taken as a monomer, though some, such as BH3 and many of Al's, dimerise. Formulas show which atoms are joined, and no multiple bonds.", "method": {"program": "PySCF 2.15.1, in Gaussian basis sets with density fitting. Elements beyond Kr have scalar-relativistic core potentials, and lighter ones no relativity.", "search": "The learned potential OrbMol-v2 searched each molecule's shapes, conformers and spins. It sought the path from random guesses with the bonds half made, and by drawing the free molecules together, and followed each saddle down on both sides. Isomers of one complex are taken to interconvert freely.", "structures": "The lowest few forms of each molecule and the lowest path's saddles were relaxed in ωB97X-D3(BJ), in def2-TZVP with def2-SVP on C and H. So were that path's intermediates, and the reactants' complex and the deepest one where the potential binds them by over 34 kJ/mol, in one whole spin. That functional also gave the harmonic vibrations (by finite differences), the dipoles, the Mayer bond orders and the Hirshfeld charges, whose free atoms are spherical, spin-restricted Hartree–Fock ones.", "energies": "Single points on those structures in def2-TZVPD, with no counterpoise correction. ωB97M-V is the main method, and each molecule has the spin that is lowest in it. Open shells are unrestricted, and so is a singlet saddle, pair's complex or molecule with a partly filled d shell, where ωB97X-D3(BJ) finds that lower. Those states were tested for stability only in that functional, from which the others start. The d⁰ molecules of Cr, Ru and Os were tested too, unless a doubt says otherwise, but are taken as open shells only where all four functionals prefer that by 8 kJ/mol or more, since exact exchange favours it. Other singlet molecules are restricted and untested. r²SCAN has no exact exchange, and usually puts barriers too low. Spin–orbit coupling is left out, but for the levels of free O, OH and halogen atoms, which are from separate first-order PBE0 runs in our DFT code.", "thermal_terms": "Ideal gases at 1 bar, of rigid rotors with unscaled harmonic vibrations, each in one conformer. The entropy of modes under about 100 cm⁻¹ is damped by Grimme's formula. All the methods share these terms.", "rates": "Transition-state theory from the free reactants over each saddle, with Eckart's tunnelling. That is in series with their meeting, as hard spheres 5 Å across, and with the products' parting, by detailed balance with such a meeting (or for a single product, with its falling apart at kT/h). They're forward rates, in the limit of high pressure, with any complex in a steady state. An error of 10 kJ/mol changes one eightfold at 300 °C. The shared entropies' error can be tenfold too, and isn't in the spread."}, "known_errors": ["Against measurements on small molecules, ωB97M-V missed three of our five marks. Its reaction enthalpies are off by 7 kJ/mol on average (8%) in 27 cases with no transition metal, which passed, and by 20 (24%) in 14 with one, which missed. Its 16 rates of abstraction are off threefold on average, which passed. Its 12 other rates are off twentyfold, and their changes between like cases by 106%, which missed. The worst are its only two of transition metals: Ti(NMe2)4 with NH3 is ten million times too slow, for no known reason, and Fe(CO)4 with H2, which changes spin, 20,000 times too fast. Its 20 activation energies are off by 7 kJ/mol (42%), which missed. In that order CCSD(T), which lacks that Ti case, is off by 6%, 16%, elevenfold, eightfold and 21%. Four more cases have no calculated rate. Nearly all the rates are of silanes and germanes, and none is of Mo, W, Ru, Rh or Ir, nor of an exchange between centres, a silylation, an addition to an oxo or a transfer of O.", "In 47 random cases with a rate, most of them small, a separate search from other random starts gave one over ten times higher in 1 (2%), by 300,000 times, and over ten times lower in 2.", "DFT refines only the potential's lowest saddle for a stage, unless that fails. "], "molecules": {"MoH2(EtCp)2": {"spin": "singlet", "reacting_bonds": ["Mo–H 1.67 Å, order 0.84"], "charges_e": ["Mo +0.35"], "dipole_D": 0.99, "symmetry_number": 1}, "SiH3N(CH3)2": {"spin": "singlet", "reacting_bonds": ["Si–N 1.72 Å, order 1.11"], "charges_e": ["Si +0.34"], "dipole_D": 1.06, "symmetry_number": 1}, "MoH(N(CH3)2)(EtCp)2": {"spin": "singlet", "reacting_bonds": ["Mo–N 2.07 Å, order 0.80"], "charges_e": ["Mo +0.47"], "dipole_D": 1.72, "symmetry_number": 1}, "SiH4": {"spin": "singlet", "reacting_bonds": ["Si–H 1.48 Å, order 0.96"], "charges_e": ["Si +0.29"], "dipole_D": 0.0, "symmetry_number": 12}}, "reaction_enthalpy_at_298_K_kJ_mol": {"ωB97M-V": 78.6, "PW6B95-D3(BJ)": 71.2, "PBE0-D3(BJ)": 79.4, "r²SCAN-D4": 69.6, "range": "9.8 kJ/mol, 13% of their mean size", "signs": "agree"}, "of_which_zero_point_kJ_mol": -3.5, "reaction_entropy_at_298_K_J_mol_K": -56.4, "ωB97M-V_reaction_free_energy_at_1_bar_kJ_mol": {"100 °C": 99.5, "200 °C": 104.9, "300 °C": 110.1, "400 °C": 115.3}, "paths": [{"whole_spin": "singlet", "tries": 248, "path": "The lowest found. A lower one may exist.", "stages": [{"imaginary_mode_cm-1": "237i", "enthalpy_over_the_free_reactants_at_298_K_kJ_mol": {"ωB97M-V": 213.8, "PW6B95-D3(BJ)": 198.5, "PBE0-D3(BJ)": 205.5, "r²SCAN-D4": 197.7, "range": "16.1 kJ/mol, 8% of their mean size", "signs": "agree"}, "of_which_zero_point_kJ_mol": 8.5, "entropy_at_298_K_J_mol_K": -227.8, "parting": ["Mo–H 2.22 Å, order 0.28", "Si–N 1.90 Å, order 0.67"], "forming": ["Mo–N 2.24 Å, order 0.41", "Si–H 1.61 Å, order 0.63"], "other_bonds_between_the_two": ["Mo–Si 3.18 Å, order 0.16"], "charge_on_the_first_reactants_atoms_e": 0.23, "structure_Å": "Mo 0.00 0.00 0.00; C -3.48 -2.45 -0.79; H -4.45 -2.76 -0.38; H -2.70 -2.94 -0.19; H -3.41 -2.84 -1.82; C -3.34 -0.93 -0.76; H -3.45 -0.56 0.27; H -4.15 -0.47 -1.34; C -2.03 -0.42 -1.30; C -0.92 -1.21 -1.74; H -0.92 -2.29 -1.80; C 0.13 -0.36 -2.18; H 1.05 -0.66 -2.68; C -0.32 0.99 -1.94; H 0.22 1.89 -2.22; C -1.66 0.93 -1.43; H -2.30 1.76 -1.16; C -1.67 -2.24 4.02; H -2.60 -2.69 4.38; H -1.70 -1.16 4.25; H -0.83 -2.68 4.58; C -1.50 -2.47 2.52; H -1.58 -3.54 2.28; H -2.33 -1.97 1.99; C -0.22 -1.94 1.95; C 0.59 -0.96 2.47; H 0.43 -0.46 3.42; C 1.61 -0.60 1.49; H 2.47 0.03 1.68; C 1.52 -1.54 0.41; H 2.26 -1.73 -0.36; C 0.28 -2.23 0.61; H -0.08 -3.05 0.00; H -1.73 0.15 1.39; H 1.42 0.70 -0.46; C -0.25 3.18 0.22; H 0.72 3.30 -0.28; H -1.04 3.15 -0.54; H -0.45 4.06 0.85; N -0.24 1.97 1.05; C 0.75 2.26 2.11; H 0.47 3.20 2.62; H 0.77 1.47 2.86; H 1.75 2.37 1.67; Si -1.91 1.66 1.91; H -3.21 1.75 1.14; H -1.90 3.15 2.33; H -1.98 1.14 3.33"}]}], "rates": {"°C": [100, 200, 300, 400], "log10_rate_constant_cm3_per_molecule_and_s": {"ωB97M-V": [-48.2, -41.7, -37.4, -34.4], "PW6B95-D3(BJ)": [-46.1, -40.0, -36.0, -33.2], "PBE0-D3(BJ)": [-47.1, -40.8, -36.7, -33.8], "r²SCAN-D4": [-46.0, -39.9, -36.0, -33.2], "range": [2.2, 1.8, 1.4, 1.2]}, "ωB97M-V_log10_chance_per_collision": [-38.7, -32.2, -28.0, -25.0], "ωB97M-V_limited_at_300_°C_by": "a saddle", "ωB97M-V_tunnelling_factor_at_the_highest_saddle": [1.0, 1.0, 1.0, 1.0]}, "doubts": ["Some of these results are doubtful; see the notes after them."], "notes_on_the_results": {"doubts": ["On the potential the singlet saddle's descent towards the reactants stops in a strained form, about 167 kJ/mol over them. The way between the two wasn't sought, so the barrier may be higher.", "On the potential the singlet saddle's descent towards the products stops in a strained form, about 100 kJ/mol over them. The way between the two wasn't sought, so the barrier may be higher."]}, "run_times": ["search over shapes, conformers and spins, with the learned potential OrbMol-v2, 2 runs (35 to 43 atoms): 283 to 725 s each on 16 vCPUs (AMD EPYC, Intel Xeon).", "ωB97X-D3(BJ) relaxations and vibrations, and single points in four functionals, in PySCF, 2 runs (35 to 43 atoms): 4,807 to 19,667 s each on 16 vCPUs (AMD EPYC).", "search over shapes, conformers and spins, with the learned potential OrbMol-v2, 2 runs (5 to 13 atoms): 13 to 20 s each on 4 vCPUs (AMD EPYC, Intel Xeon).", "ωB97X-D3(BJ) relaxations and vibrations, and single points in four functionals, in PySCF, 2 runs (5 to 13 atoms): 24 to 245 s each on 4 vCPUs (AMD EPYC).", "search for a reaction's path, with the learned potential OrbMol-v2 (48 atoms): 4,248 s on 16 vCPUs (Intel Xeon).", "ωB97X-D3(BJ) saddle search and vibrations, and single points in four functionals, in PySCF (48 atoms): 11,443 s on 32 vCPUs (AMD EPYC).", "search for a reaction's path, with the learned potential OrbMol-v2 (48 atoms): 3,283 s on 32 vCPUs (Intel Xeon)."]}